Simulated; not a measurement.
{"formula": "SrPd4Pt", "space_group": "Cmmm", "property": "orbital make-up of the electronic states", "method": {"name": "r²SCAN, with Löwdin's projections of the states", "program": "our DFT code", "known_error": "In our tests on 61 crystals, our DFT code and VASP agreed within 0.05 eV on a centre and 1 point on a share nine times in ten, but another choice of orbitals often changes a share by 10 to 60% of itself, and typically moves a centre by 0.1 eV, or by 0.3 for an early metal's d and 0.7 for a metal's p."}, "notes": ["Our DFT code projects the states on free atoms' orbitals, made orthogonal by Löwdin's method, and our own script averages over energy, so counts and shares are approximate.", "A shell's centre is the mean energy of the middle 80% of its filled states, over all its element's atoms, and its marks are the means around their 10% and 90% points. Its count includes its share of the bonds, so a formally empty shell has one too.", "Energies are from the Fermi level, and states are counted down to −12 eV. A shell may have gaps between its marks, so its centre is a mean and needn't be a level. Weight in a distant band can pull a mark far out, and the centre too.", "Densities of states are of both spins, and are converged to about 5%, except beside narrow peaks and in dips. Those at the Fermi level are averaged over about 0.1 eV, so beside a steep edge they take in its tail.", "The rest of the states lies in shells that aren't named, such as most elements' outer s, or in no orbital, as between the atoms. Most metals' empty p shells aren't projected on, so their neighbours' counts and shares take in part of that weight.", "The empty d shell of Sr is projected on for the shares, and not for the counts.", "The d shell of Sr is wide enough to take in part of the neighbours' states, so its weight at the Fermi level can be too high.", "These states are calculated without spin–orbit coupling, which would split Pt 5d."], "values": {"filled_shells": {"Pd 4d": {"electrons_per_atom": 9.4, "centre_eV": -2.54, "lower_mark_eV": -4.4, "upper_mark_eV": -0.8}, "Pt 5d": {"electrons_per_atom": 9.1, "centre_eV": -2.86, "lower_mark_eV": -4.8, "upper_mark_eV": -0.8}}, "states_at_the_fermi_level_per_eV_per_atom": 0.84, "mean_states_per_eV_per_atom_in_ranges_from_the_fermi_level": {"−1.5 to 0 eV": 1.57, "−0.3 to 0 eV": 0.77, "0 to 0.3 eV": 0.79, "0 to 1.5 eV": 0.39}, "shares_at_the_fermi_level_percent": {"Pd 4d": 67, "Pt 5d": 18, "Sr 4d": 4, "the rest": 12}, "states_at_the_fermi_level_per_eV_per_atom_of_its_element": {"Sr 4d": 0.18, "Pd 4d": 0.85, "Pt 5d": 0.89}}, "structure": {"cell": {"a": 5.431, "b": 9.327, "c": 4.395}, "sites": [["Sr", "2a", 0, 0, 0], ["Pd", "4f", 0.25, 0.25, 0.5], ["Pd", "4i", 0, 0.3359, 0], ["Pt", "2c", 0.5, 0, 0.5]], "relaxed_in": "r²SCAN", "starting_structure": "a guess, made by putting other elements into another crystal's structure, and relaxing or resizing it with learned potentials"}, "ground_state": {"method": "r²SCAN", "program": "our DFT code", "energy_above_hull_meV_per_atom": 1, "magnetic_order": "none"}, "notes_on_the_results": {"notes": ["Within 1.5 eV of the Fermi level the density of states, per eV and atom and averaged over about 0.1 eV, is highest (2.93) at −1.35 eV. It stays above half of that from −2.12 to −0.83 eV, which reaches beyond those 1.5 eV. Within 1.5 eV of the Fermi level it is lowest (0.21) at +1.45 eV."]}, "run_times": {"this_property": ["Our DFT code, r²SCAN single point with density of states, 2 runs (6 atoms, 8×8×8 k-mesh, 2,940-point k-mesh for the density of states): 19 to 20 s each on 16 vCPUs (AMD EPYC).", "Of these, the runs added for the analysis of the shells (methods run: r²SCAN) used 5.3 vCPU-minutes.", "Of these, the runs added for the analysis of the Fermi level (methods run: r²SCAN) used 5.1 vCPU-minutes.", "A calculation may also rest on runs that weren't added for it."]}}